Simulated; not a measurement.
{"formula": "Ba2Fe2Ge2N", "space_group": "C2/m", "property": "orbital make-up of the electronic states", "method": {"name": "r²SCAN, with Löwdin's projections of the states", "program": "our DFT code", "known_error": "In our tests on 61 crystals, our DFT code and VASP agreed within 0.05 eV on a centre and 1 point on a share nine times in ten, but another choice of orbitals often changes a share by 10 to 60% of itself, and typically moves a centre by 0.1 eV, or by 0.3 for an early metal's d and 0.7 for a metal's p."}, "notes": ["Our DFT code projects the states on free atoms' orbitals, made orthogonal by Löwdin's method, and our own script averages over energy, so counts and shares are approximate.", "A shell's centre is the mean energy of the middle 80% of its filled states, over all its element's atoms, and its marks are the means around their 10% and 90% points. Its count includes its share of the bonds, so a formally empty shell has one too.", "What a shell has below the lowest energy that is counted, as in the 2s bands of N, O and F, is left out, so its count can be short.", "Energies are from the Fermi level, and states are counted down to −12 eV, or −17 for Ba 5p and Ge 4s. A shell may have gaps between its marks, so its centre is a mean and needn't be a level. Weight in a distant band can pull a mark far out, and the centre too.", "Densities of states are of both spins, and are converged to about 5%, except beside narrow peaks and in dips. Those at the Fermi level are averaged over about 0.1 eV, so beside a steep edge they take in its tail.", "The rest of the states lies in shells that aren't named, such as most elements' outer s, or in no orbital, as between the atoms. Most metals' empty p shells aren't projected on, so their neighbours' counts and shares take in part of that weight.", "The empty d shell of Ba is projected on for the shares, and not for the counts.", "The d shell of Ba is wide enough to take in part of the neighbours' states, so its weight at the Fermi level can be too high.", "These states are calculated without spin–orbit coupling, which would split Ba 5p.", "The remaining notes are on the crystal's structure and ground state.", "r²SCAN can give a metal moments that are too large, or that the real one lacks, and can choose the wrong order."], "values": {"filled_shells": {"Ba 5p": {"electrons_per_atom": 6.0, "centre_eV": -13.49, "lower_mark_eV": -13.9, "upper_mark_eV": -12.7}, "Fe 3d": {"electrons_per_atom": 6.5, "centre_eV": -3.0, "lower_mark_eV": -4.9, "upper_mark_eV": -0.9}, "Ge 4s": {"electrons_per_atom": 1.7, "centre_eV": -8.43, "lower_mark_eV": -9.4, "upper_mark_eV": -5.4}, "Ge 4p": {"electrons_per_atom": 3.5, "centre_eV": -2.12, "lower_mark_eV": -3.8, "upper_mark_eV": -0.6}, "N 2p": {"electrons_per_atom": 4.3, "centre_eV": -3.88, "lower_mark_eV": -5.6, "upper_mark_eV": -1.8}}, "states_at_the_fermi_level_per_eV_per_atom": 0.4, "mean_states_per_eV_per_atom_in_ranges_from_the_fermi_level": {"−1.5 to 0 eV": 0.54, "−0.3 to 0 eV": 0.39, "0 to 0.3 eV": 0.32, "0 to 1.5 eV": 0.58}, "shares_at_the_fermi_level_percent": {"Fe 3d": 35, "Ge 4p": 33, "Ba 5d": 20, "N 2p": 4, "Ge 4s": 1, "the rest": 7}, "states_at_the_fermi_level_per_eV_per_atom_of_its_element": {"Ba 5d": 0.27, "Fe 3d": 0.48, "Ge 4s": 0.011, "Ge 4p": 0.46, "N 2p": 0.12}}, "structure": {"cell": {"a": 11.762, "b": 4.239, "c": 7.626, "beta": 124.5}, "sites": [["Ba", "4i", 0.4481, 0, 0.6988], ["Fe", "4i", 0.1741, 0, 0.0688], ["Ge", "4i", 0.202, 0, 0.7776], ["N", "2a", 0, 0, 0]], "relaxed_in": "r²SCAN", "starting_structure": "a guess, made by putting other elements into a structure that a learned potential had relaxed, and scaling its cell"}, "ground_state": {"method": "r²SCAN", "program": "our DFT code", "energy_above_hull_meV_per_atom": 7, "magnetic_order": "antiferromagnetic"}, "notes_on_the_results": {"notes": ["Within 1.5 eV of the Fermi level the density of states, per eV and atom and averaged over about 0.1 eV, is highest (1.03) at the lower end of that range. Within 1.5 eV of the Fermi level it is lowest (0.26) at +0.20 eV."]}, "run_times": {"this_property": ["Our DFT code, r²SCAN single point with density of states, 2 runs (14 atoms, 243 k-points, 1,734-point k-mesh for the density of states, spin-polarised): 2.2 to 2.3 min each on 16 vCPUs (AMD EPYC).", "Of these, the runs added for the analysis of the shells (methods run: r²SCAN) used 35 vCPU-minutes.", "Of these, the runs added for the analysis of the Fermi level (methods run: r²SCAN) used 36 vCPU-minutes.", "A calculation may also rest on runs that weren't added for it."]}}